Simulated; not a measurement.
{"series": "A vacancy at the 1/2⟨111⟩ edge dislocation in bcc elements", "what_changes": "the host", "about": "These values are gathered from the members' own records, and the series may have further members that aren't given here. A pair of members is compared in the methods that have both. The methods disagree on it if two put it in opposite orders, each by more than any stated margin, and it's otherwise too close to tell if one is within that margin. Signs are counted likewise. A percentage is null where the mean size is within the margin. Agreement between methods doesn't show that they're right.", "quantities": [{"quantity": "the binding energy at the best place found, in eV (positive for attraction)", "methods_and_checks": ["Plane-wave PAW DFT, on periodic arrays of dislocations 1 to 4 nm apart. PBEsol relaxed the structures, or RPBE those of Fe, Co and Ni, and the other methods are single points. This kind of calculation narrowly missed its check against measurements. r²SCAN gave 9 of 13 bindings within a factor of 1.5 (median error 18%), while H in Al, N in Fe, O in Ta and Ag in Al were 36 to 70% too weak. Differences between like cases had 13 of 16 signs right, but a median error of 53%, where 50% was allowed. That covers only the hosts Al, Fe, Ni, Cu, Ag, Ta and W."], "members": [{"member": "Fe", "note": "Its record lists doubts.", "RPBE": 1.17, "r²SCAN": 1.02}, {"member": "Nb", "PBEsol": 1.74, "r²SCAN": 1.75, "RPBE": 1.62}, {"member": "Mo", "PBEsol": 2.09, "r²SCAN": 2.14, "RPBE": 1.92}, {"member": "Ta", "PBEsol": 1.98, "r²SCAN": 1.96, "RPBE": 1.8}, {"member": "W", "PBEsol": 2.3, "r²SCAN": 2.53, "RPBE": 2.2}], "agreement": {"margin": 0.03, "r²SCAN against RPBE": {"on_each_member's_sign": {"agree": 5, "disagree": 0}, "on_each_pair's_order": {"agree": 10, "disagree": 0}, "mean_difference": 0.138, "mean_absolute_difference_as_percent_of_the_mean_size": 11.4, "mean_absolute_difference_in_changes_between_members_as_percent_of_their_mean_size": 44.5}, "PBEsol against RPBE": {"on_each_member's_sign": {"agree": 4, "disagree": 0}, "on_each_pair's_order": {"agree": 6, "disagree": 0}, "mean_difference": 0.142, "mean_absolute_difference_as_percent_of_the_mean_size": 7.6, "mean_absolute_difference_in_changes_between_members_as_percent_of_their_mean_size": 15.6}}}]}